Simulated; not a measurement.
{"formula": "Y7P3", "space_group": "P6_3mc", "property": "Bader charges", "method": {"name": "r²SCAN+rVV10, with Bader's analysis of the density", "program": "our DFT code", "known_error": "In our tests on over 100 crystals, our DFT code's and VASP's mean charges of an element differed by 0.01 e in the median, and by about 0.3 e at most, in perchlorates, where our DFT code's match a calculation with all the electrons."}, "notes": ["Sites are numbered by element in the order of the structure's list, and are given only where an element's atoms differ by 0.05 e or more.", "A Bader charge is not an oxidation state: in a salt it's usually smaller, and in an alloy it also counts how the atoms share the space.", "Our own script averages the atoms' charges, and gives any maximum of the density on a bond between two like atoms of a non-metal or metalloid to those atoms.", "Electrons between the atoms, as in an electride, count as an atom's unless the density has a maximum there."], "caution": "The crystal's structure or ground state is in some doubt; see the notes after the results.", "values": {"mean_charges_e": {"Y": 0.96, "P": -2.2}, "charges_of_unlike_sites_e": {"Y1": 1.3, "Y2": 1.08, "Y3": 0.73}, "mean_basin_volumes_Å3": {"Y": 22.2, "P": 31.6}, "electrons_outside_the_atoms_per_formula_unit": 0.13}, "structure": {"cell": {"a": 9.574, "c": 6.34}, "sites": [["Y", "2b", "1/3", "2/3", 0], ["Y", "6c", 0.1215, 0.8785, 0.1531], ["Y", "6c", 0.4613, 0.5387, 0.4497], ["P", "6c", 0.1922, 0.8078, 0.7456]], "relaxed_in": "r²SCAN+rVV10", "starting_structure": "a guess, made by putting other elements into another crystal's structure, and relaxing or resizing it with learned potentials"}, "ground_state": {"method": "r²SCAN+rVV10", "program": "our DFT code", "energy_above_hull_meV_per_atom": 79, "magnetic_order": "ferromagnetic", "kind_of_order_is_decided_in_this_method": false}, "notes_on_the_results": {"notes": ["The density has maxima away from the nuclei, whose 0.13 electrons per formula unit belong to no atom.", "The remaining notes are on the crystal's structure and ground state.", "The magnetic order is undecided, since a rougher run with opposed spins, which are slight within the atomic spheres, ended near or below parallel spins and wasn't followed up. DFT often gives a metal weak moments that the real one lacks, so this one's may not be real."]}, "run_times": {"this_property": ["Our DFT code, r²SCAN+rVV10 single point with Bader charges (20 atoms, 216 k-points, spin-polarised): 1.8 min on 16 vCPUs (AMD EPYC)."]}}